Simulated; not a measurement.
{"series": "Local modes of Si on a site of Ge paired with another defect, in quartz-type GeO₂", "what_changes": "the partner, with the pair's charge", "about": "These values are gathered from the members' own records, and the series may have further members that aren't given here. A pair of members is compared in the methods that have both. The methods disagree on it if two put it in opposite orders, each by more than any stated margin, and it's otherwise too close to tell if one is within that margin. Signs are counted likewise. A percentage is null where the mean size is within the margin. Agreement between methods doesn't show that they're right.", "quantities": [{"quantity": "the harmonic wavenumber of the highest local vibrational mode of the defect's light atoms and their neighbours, in cm⁻¹", "methods_and_checks": ["Plane-wave PAW DFT in VASP, by finite displacements, in cells of 64 to 224 sites. Each method relaxes the defect itself, on one fixed lattice. A mode counts as local only outside the host's phonon bands, so a defect with none may still vibrate faster than one whose mode lies in a gap between them. Another method's value is for the mode that is highest in r²SCAN, though it may not be that method's own highest. It's r²SCAN's value times their ratio, which may be from a smaller cell or fewer k-points. A small v is a vacancy. For modes of heavier atoms, r²SCAN passed a check against 45 measured lines in semiconductors, with none in an oxide. It found no mode for one. Its harmonic values of the rest were 2.0% off on average and 9% at worst, and its changes between defects in one host were 8% off, with the right sign in 269 of the 270 that were over 3%. HSE06 was about 2% off, and PBEsol and RPBE 3 to 4% too low."], "members": [{"member": "F_O–Si_Ge(+1)", "note": "In r²SCAN it lies 6% above the host's phonon bands, but so near them that the longest longitudinal optical waves, which the cell lacks, may reach it. The light atom with the largest share is Si (24%), which is nearest to F at 1.59 Å and O at 1.62 Å.", "r²SCAN": 1041.0, "HSE06": 1063.0, "PBEsol": 1012.0, "RPBE": 992.0}, {"member": "Al_Ge–Si_Ge(-1)", "note": "In r²SCAN it lies 11% above the host's phonon bands. The light atom with the largest share is Si (28%), which is nearest to O at 1.59 Å and O at 1.64 Å.", "r²SCAN": 1091.0, "HSE06": 1107.0, "PBEsol": 1065.0, "RPBE": 1052.0}, {"member": "Si_Ge–Si_Ge(0)", "note": "In r²SCAN it lies 11% above the host's phonon bands. It's mostly a motion of the atoms about the light ones.", "r²SCAN": 1090.0, "HSE06": 1108.0, "PBEsol": 1063.0, "RPBE": 1043.0}, {"member": "Si_Ge–Y_Ge(-1)", "note": "In r²SCAN it lies 7% above the host's phonon bands. The light atom with the largest share is Si (35%), which is nearest to O at 1.58 Å and O at 1.64 Å. Its form may be metastable in r²SCAN.", "r²SCAN": 1052.0, "HSE06": 1073.0, "PBEsol": 1030.0, "RPBE": 1021.0}, {"member": "Hf_Ge–Si_Ge(0)", "note": "In r²SCAN it lies 6% above the host's phonon bands, but so near them that the longest longitudinal optical waves, which the cell lacks, may reach it. The light atom with the largest share is Si (27%), which is nearest to O at 1.61 Å and O at 1.62 Å.", "r²SCAN": 1042.0, "HSE06": 1063.0, "PBEsol": 1016.0, "RPBE": 999.0}], "agreement": {"margin": 10.0, "all methods": {"on_each_member's_sign": {"agree": 5, "disagree": 0}, "on_each_pair's_order": {"agree": 6, "disagree": 0, "too_close_to_tell": 4}}, "HSE06 against r²SCAN": {"on_each_member's_sign": {"agree": 5, "disagree": 0}, "on_each_pair's_order": {"agree": 6, "disagree": 0, "too_close_to_tell": 4}, "mean_difference": 19.6, "mean_absolute_difference_as_percent_of_the_mean_size": 1.8, "mean_absolute_difference_in_changes_between_members_as_percent_of_their_mean_size": 10.1}, "PBEsol against r²SCAN": {"on_each_member's_sign": {"agree": 5, "disagree": 0}, "on_each_pair's_order": {"agree": 7, "disagree": 0, "too_close_to_tell": 3}, "mean_difference": -26.0, "mean_absolute_difference_as_percent_of_the_mean_size": 2.4, "mean_absolute_difference_in_changes_between_members_as_percent_of_their_mean_size": 10.1}, "RPBE against r²SCAN": {"on_each_member's_sign": {"agree": 5, "disagree": 0}, "on_each_pair's_order": {"agree": 7, "disagree": 0, "too_close_to_tell": 3}, "mean_difference": -41.8, "mean_absolute_difference_as_percent_of_the_mean_size": 3.9, "mean_absolute_difference_in_changes_between_members_as_percent_of_their_mean_size": 29.7}}}]}